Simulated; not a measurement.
{"series": "The wires of Ni (fcc) along [100]", "what_changes": "the diameter, and with it the cross-section's shape and any surplus element", "about": "These values are gathered from the members' own records, and the series may have further members that aren't given here. A pair of members is compared in the methods that have both. The methods disagree on it if two put it in opposite orders, each by more than any stated margin, and it's otherwise too close to tell if one is within that margin. Signs are counted likewise. A percentage is null where the mean size is within the margin. Agreement between methods doesn't show that they're right.", "quantities": [{"quantity": "the ballistic conductance per area along [100], in 1/(fΩ m²)", "methods_and_checks": ["Plane-wave DFT in VASP, for perfect, free-standing cuts through the crystal, relaxed in PBEsol in their shortest repeat, and scaled to each other method's lattice. Sizes are nominal. The ballistic conductance counts the open channels at 300 K, and isn't a resistivity. It hasn't been checked against measurements."], "members": [{"member": "0.48 nm, of Ni6", "PBEsol": 1.3, "r²SCAN": 1.28, "RPBE": 1.18}, {"member": "0.59 nm, of Ni9", "note": "In PBEsol the conductance changes by over half within 0.1 eV of the chemical potential, so a small error in the levels would move it much.", "PBEsol": 1.22, "r²SCAN": 1.38, "RPBE": 1.19}, {"member": "0.73 nm, of Ni14", "note": "A start with moments didn't settle or gave no result, so a lower magnetic state may be missed. In PBEsol a start from larger moments didn't settle or gave no result.", "PBEsol": 1.23, "r²SCAN": 1.22, "RPBE": 1.23}, {"member": "1.00 nm, of Ni26", "note": "A start with moments didn't settle or gave no result, so a lower magnetic state may be missed. In PBEsol a start from larger moments didn't settle or gave no result.", "PBEsol": 1.15, "r²SCAN": 1.04, "RPBE": 1.13}], "agreement": {"margin": 0.06, "all methods": {"on_each_member's_sign": {"agree": 4, "disagree": 0}, "on_each_pair's_order": {"agree": 1, "disagree": 1, "too_close_to_tell": 4}}, "r²SCAN against PBEsol": {"on_each_member's_sign": {"agree": 4, "disagree": 0}, "on_each_pair's_order": {"agree": 3, "disagree": 1, "too_close_to_tell": 2}, "mean_difference": 0.005, "mean_absolute_difference_as_percent_of_the_mean_size": 6.1, "mean_absolute_difference_in_changes_between_members_as_percent_of_their_mean_size": 178.3}, "RPBE against PBEsol": {"on_each_member's_sign": {"agree": 4, "disagree": 0}, "on_each_pair's_order": {"agree": 1, "disagree": 0, "too_close_to_tell": 5}, "mean_difference": -0.0425, "mean_absolute_difference_as_percent_of_the_mean_size": 3.5, "mean_absolute_difference_in_changes_between_members_as_percent_of_their_mean_size": 80.4}}}, {"quantity": "the excess energy over the bulk and any surplus element, for the nominal surface, in J/m²", "methods_and_checks": ["Plane-wave DFT in VASP, for perfect, free-standing cuts through the crystal, relaxed in PBEsol in their shortest repeat, and scaled to each other method's lattice. Sizes are nominal. The ballistic conductance counts the open channels at 300 K, and isn't a resistivity. It hasn't been checked against measurements."], "members": [{"member": "0.48 nm, of Ni6", "PBEsol": 2.99, "r²SCAN": 2.79, "RPBE": 2.19}, {"member": "0.59 nm, of Ni9", "note": "In PBEsol the conductance changes by over half within 0.1 eV of the chemical potential, so a small error in the levels would move it much.", "PBEsol": 2.99, "r²SCAN": 2.86, "RPBE": 2.21}, {"member": "0.73 nm, of Ni14", "note": "A start with moments didn't settle or gave no result, so a lower magnetic state may be missed. In PBEsol a start from larger moments didn't settle or gave no result.", "PBEsol": 2.94, "r²SCAN": 2.77, "RPBE": 2.17}, {"member": "1.00 nm, of Ni26", "note": "A start with moments didn't settle or gave no result, so a lower magnetic state may be missed. In PBEsol a start from larger moments didn't settle or gave no result.", "PBEsol": 2.87, "r²SCAN": 2.71, "RPBE": 2.12}], "agreement": {"margin": 0.03, "all methods": {"on_each_member's_sign": {"agree": 4, "disagree": 0}, "on_each_pair's_order": {"agree": 4, "disagree": 0, "too_close_to_tell": 2}}, "r²SCAN against PBEsol": {"on_each_member's_sign": {"agree": 4, "disagree": 0}, "on_each_pair's_order": {"agree": 4, "disagree": 0, "too_close_to_tell": 2}, "mean_difference": -0.165, "mean_absolute_difference_as_percent_of_the_mean_size": 5.6, "mean_absolute_difference_in_changes_between_members_as_percent_of_their_mean_size": 53.7}, "RPBE against PBEsol": {"on_each_member's_sign": {"agree": 4, "disagree": 0}, "on_each_pair's_order": {"agree": 4, "disagree": 0, "too_close_to_tell": 2}, "mean_difference": -0.775, "mean_absolute_difference_as_percent_of_the_mean_size": 26.3, "mean_absolute_difference_in_changes_between_members_as_percent_of_their_mean_size": 39.0}}}]}